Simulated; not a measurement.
{"title": "Ordered monolayers of R–COOH (R = pentafluorophenyl) on bare Ag(111)", "method": "Plane-wave PAW DFT in VASP 6.6.1, at 0 K with no vibrations. rev-vdW-DF2 relaxed the structures, and r²SCAN+rVV10, optB88-vdW and BEEF-vdW are single points on those. The three vdW-DFs use VASP's recommended PAW datasets at 500 eV, and r²SCAN+rVV10 harder ones at 600 eV. The single points have real-space projectors, a dipole correction and on a metal a finer mesh of k-points than the relaxations. Smearing is Gaussian, of 0.15 eV on a metal and otherwise 0.03, and energies are extrapolated to none. At each density, rigid molecules with extended chains were packed from random starts, the learned potential PET-MAD-S with D3 relaxed and varied the best of those, and DFT relaxed the lowest few. The free molecule is the lowest of up to four conformers, with its chain extended.", "known_errors": "This kind of calculation missed our marks against measured monolayers, each of which was compared at its measured density, or else at the one with the lowest energy per molecule. For 33 layers the change of work function was off by 0.5 to 0.6 eV (69 to 87%, by the functional), mostly too negative, which is about as poor as guessing one value. Only 8 of those were measured from a clean face, and there rev-vdW-DF2 was off by 0.4 eV (56%). The tilts of 22 were off by 23° (109%), mostly too large. The thicknesses of 13 were off by 18%, and the densities of 18 by 19%, both mostly too small. The energies are unchecked. A second, harder search of 55 random layers found a packing over 0.1 eV lower for 3 of them, by up to 0.3 eV (16%). It moved their changes of work function, which depend strongly on the packing, by about 0.14 eV (12%) on average, and by up to 1.6 eV. Finer k-points moved 16 layers' energies by at most 0.02 eV (0.3% on average). The layer is a perfect crystal with at most three molecules in its cell, on a flat face. So small a cell can space the heads unevenly, which overstates a layer's crowding. A real layer has disordered chains, domains and pinholes, and may rebuild the face, as thiolates do on Cu, Ag and Au by binding adatoms. The search started from the stated form of the head, with acidic protons free to move, so another form may be lower. No barrier to forming the layer, or to its falling apart, was calculated. The energies leave out the entropy that a gas loses on binding, and any solvent, so they don't by themselves say which density forms. ", "face": {"name": "bare Ag(111)", "made": "The slab was cut from the bulk crystal, with 4 atomic layers. The lowest 2 are held at the bulk's places. It keeps the lattice constants of r²SCAN+rVV10, and was relaxed again in each layer's own cell."}, "molecule": {"formula": "C₇HF₅O₂", "smiles": "OC(=O)c1c(F)c(F)c(F)c(F)c1F", "R": "pentafluorophenyl"}, "equation": "R–COOH → RCOO* + ½ H₂", "notation": "* marks what is on the face, and a negative energy is downhill from the clean face and the gas. A tilt is from the face's normal, and the thickness runs from the clean face's highest atom to each molecule's highest, both other than H, and is averaged over the cell's molecules. The change of work function is that of the vacuum level over the face, against that under the slab.", "layers": [{"molecules_per_nm²": 3.97, "area_per_molecule_Å²": 25.2, "molecules_in_the_cell": 2, "k_points": "6×6", "energy_of_the_equation_per_molecule_eV": {"rev-vdW-DF2": -0.75, "r²SCAN+rVV10": -1.09, "optB88-vdW": -1.06, "BEEF-vdW": -0.52}, "energy_per_area_in_rev-vdW-DF2_eV_per_nm²": -3.0, "change_of_work_function_eV": {"rev-vdW-DF2": 1.05, "r²SCAN+rVV10": 1.09, "optB88-vdW": 1.09, "BEEF-vdW": 1.29}, "work_function_of_the_clean_slab_eV": {"rev-vdW-DF2": 4.78, "r²SCAN+rVV10": 4.53, "optB88-vdW": 4.8, "BEEF-vdW": 4.64}, "tilt_of_each_tail_degrees": [18, 23], "thickness_Å": 7.9, "each_molecule's_bonds_to_the_face_Å": ["O–Ag 2.30, O–Ag 2.34, O–Ag 2.42", "O–Ag 2.27, O–Ag 2.39, O–Ag 2.44"], "packings_relaxed_with_the_potential": 80, "DFT's_other_packings_above_it_eV_per_molecule": [0.02, 0.04]}, {"molecules_per_nm²": 3.47, "area_per_molecule_Å²": 28.8, "molecules_in_the_cell": 2, "k_points": "4×8", "energy_of_the_equation_per_molecule_eV": {"rev-vdW-DF2": -0.71, "r²SCAN+rVV10": -1.03, "optB88-vdW": -1.02, "BEEF-vdW": -0.54}, "energy_per_area_in_rev-vdW-DF2_eV_per_nm²": -2.5, "change_of_work_function_eV": {"rev-vdW-DF2": 1.09, "r²SCAN+rVV10": 1.12, "optB88-vdW": 1.16, "BEEF-vdW": 1.31}, "work_function_of_the_clean_slab_eV": {"rev-vdW-DF2": 4.78, "r²SCAN+rVV10": 4.53, "optB88-vdW": 4.79, "BEEF-vdW": 4.65}, "tilt_of_each_tail_degrees": [37, 37], "thickness_Å": 7.1, "each_molecule's_bonds_to_the_face_Å": ["O–Ag 2.26, O–Ag 2.37, O–Ag 2.53", "O–Ag 2.26, O–Ag 2.37, O–Ag 2.53"], "packings_relaxed_with_the_potential": 80, "DFT's_other_packings_above_it_eV_per_molecule": [0.03, 0.04]}, {"molecules_per_nm²": 2.78, "area_per_molecule_Å²": 36.0, "molecules_in_the_cell": 1, "k_points": "6×9", "energy_of_the_equation_per_molecule_eV": {"rev-vdW-DF2": -0.6, "r²SCAN+rVV10": -0.91, "optB88-vdW": -0.89, "BEEF-vdW": -0.44}, "energy_per_area_in_rev-vdW-DF2_eV_per_nm²": -1.7, "change_of_work_function_eV": {"rev-vdW-DF2": 0.72, "r²SCAN+rVV10": 0.74, "optB88-vdW": 0.76, "BEEF-vdW": 0.9}, "work_function_of_the_clean_slab_eV": {"rev-vdW-DF2": 4.77, "r²SCAN+rVV10": 4.53, "optB88-vdW": 4.79, "BEEF-vdW": 4.65}, "tilt_of_each_tail_degrees": [48], "thickness_Å": 6.4, "each_molecule's_bonds_to_the_face_Å": ["O–Ag 2.33, O–Ag 2.38, O–Ag 2.43"], "packings_relaxed_with_the_potential": 61, "DFT's_other_packings_above_it_eV_per_molecule": [0.02, 0.07]}], "between_the_densities": {"molecules_per_nm²_with_the_lowest_energy_per_molecule": {"rev-vdW-DF2": 3.97, "r²SCAN+rVV10": 3.97, "optB88-vdW": 3.97, "BEEF-vdW": 3.47}, "one_density_is_within_0.05_eV_of_the_lowest_in_every_method": true, "energy_of_each_added_molecule_eV": {"from 2.78 to 3.47 per nm²": {"rev-vdW-DF2": -1.1, "r²SCAN+rVV10": -1.5, "optB88-vdW": -1.5, "BEEF-vdW": -0.9}, "from 3.47 to 3.97 per nm²": {"rev-vdW-DF2": -1.0, "r²SCAN+rVV10": -1.5, "optB88-vdW": -1.4, "BEEF-vdW": -0.3}}, "note": "An added molecule's energy is a small difference between two layers, which magnifies their errors several times."}, "structure_of_one_layer": {"molecules_per_nm²": 3.47, "cell_Å": [[-11.53, 0.0, 0.0], [0.0, -4.993, 0.0], [0.0, 0.0, 36.0]], "atoms_Å": ["Ag -2.88 -3.33 1.00 held", "Ag -1.44 -4.16 3.35 held", "Ag -0.02 -4.99 5.74", "Ag -10.10 -0.85 8.02", "Ag 0.00 -3.33 1.00 held", "Ag -10.09 -4.16 3.35 held", "Ag -8.66 -4.97 5.72", "Ag -7.22 -0.78 8.05", "Ag -1.44 -0.83 1.00 held", "Ag 0.00 -1.66 3.35 held", "Ag -10.09 -2.49 5.73", "Ag -8.61 -3.27 8.06", "Ag -8.65 -3.33 1.00 held", "Ag -7.21 -4.16 3.35 held", "Ag -5.76 -4.97 5.72", "Ag -4.37 -0.77 8.06", "Ag -10.09 -0.83 1.00 held", "Ag -8.65 -1.66 3.35 held", "Ag -7.21 -2.48 5.72", "Ag -5.76 -3.27 8.05", "Ag -5.77 -3.33 1.00 held", "Ag -4.32 -4.16 3.35 held", "Ag -2.88 -4.98 5.73", "Ag -1.46 -0.84 8.09", "Ag -7.21 -0.83 1.00 held", "Ag -5.77 -1.66 3.35 held", "Ag -4.32 -2.47 5.72", "Ag -2.88 -3.35 8.03", "Ag -4.32 -0.83 1.00 held", "Ag -2.88 -1.66 3.35 held", "Ag -1.42 -2.49 5.74", "Ag 0.02 -3.34 8.09", "O -10.85 0.49 10.04", "C -9.75 0.71 10.67", "O -8.81 1.47 10.30", "C -9.54 -0.08 11.93", "C -10.45 -0.05 12.98", "F -11.49 0.82 12.93", "C -10.31 -0.86 14.10", "F -11.18 -0.79 15.12", "C -9.24 -1.76 14.15", "F -9.11 -2.58 15.21", "C -8.31 -1.81 13.12", "F -7.29 -2.69 13.18", "C -8.45 -0.95 12.03", "F -7.53 -1.02 11.04", "O -4.17 -1.03 10.30", "C -3.22 -1.78 10.67", "O -2.13 -2.01 10.04", "C -3.43 -2.58 11.93", "C -4.52 -3.45 12.03", "F -5.44 -3.52 11.04", "C -4.66 -4.30 13.13", "F -5.69 -5.17 13.20", "C -3.73 -4.24 14.16", "F -3.87 -5.06 15.22", "C -2.67 -3.35 14.11", "F -1.79 -3.28 15.13", "C -2.52 -2.54 12.98", "F -1.48 -1.68 12.93"]}, "run_times": ["rev-vdW-DF2 relaxation of a molecule in VASP, with the learned potential PET-MAD-S choosing the steps, 2 runs (15 atoms): 304 to 451 s each on 32 vCPUs (AMD EPYC).", "single points of a molecule in VASP, in rev-vdW-DF2, optB88-vdW, BEEF-vdW (15 atoms): 378 s on 32 vCPUs (AMD EPYC).", "single points of a molecule in VASP, in r²SCAN+rVV10 (15 atoms): 400 s on 32 vCPUs (AMD EPYC).", "rev-vdW-DF2 relaxation of a molecule in VASP, with the learned potential PET-MAD-S choosing the steps (2 atoms): 160 s on 8 vCPUs (AMD EPYC).", "single points of a molecule in VASP, in rev-vdW-DF2, optB88-vdW, BEEF-vdW (2 atoms): 206 s on 8 vCPUs (AMD EPYC).", "single points of a molecule in VASP, in r²SCAN+rVV10 (2 atoms): 183 s on 8 vCPUs (AMD EPYC).", "search over packings with the learned potential PET-MAD-S and D3, 2 runs (56 to 60 atoms): 253 to 268 s each on 32 vCPUs (AMD EPYC, Intel Xeon).", "rev-vdW-DF2 relaxation in VASP, with the learned potential PET-MAD-S choosing the steps, 6 runs (56 to 60 atoms): 1,014 to 2,467 s each on 32 vCPUs (AMD EPYC, Intel Xeon).", "rev-vdW-DF2 relaxation in VASP, with the learned potential PET-MAD-S choosing the steps, 11 runs (20 to 34 atoms): 320 to 2,508 s each on 16 vCPUs (AMD EPYC, Intel Xeon).", "single points in VASP, in rev-vdW-DF2, optB88-vdW, BEEF-vdW, 4 runs (56 to 60 atoms): 1,467 to 2,753 s each on 32 vCPUs (AMD EPYC, Intel Xeon).", "single points in VASP, in rev-vdW-DF2, optB88-vdW, BEEF-vdW, 6 runs (20 to 34 atoms): 1,532 to 2,401 s each on 16 vCPUs (AMD EPYC, Intel Xeon).", "single points in VASP, in r²SCAN+rVV10, 6 runs (20 to 60 atoms): 1,919 to 3,610 s each on 32 vCPUs (AMD EPYC).", "single points in VASP, in rev-vdW-DF2, with spin, 2 runs (56 to 60 atoms): 814 to 1,122 s each on 32 vCPUs (AMD EPYC).", "search over packings with the learned potential PET-MAD-S and D3 (34 atoms): 151 s on 16 vCPUs (Intel Xeon).", "single points in VASP, in rev-vdW-DF2, with spin (34 atoms): 829 s on 16 vCPUs (Intel Xeon)."]}